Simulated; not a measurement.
{"material": "P-3m1 Sb₂Te(0001) on P-3m1 SrMg₂N₂(0001)", "family": "metals on semiconductors and insulators", "design": {"substrate": "SrMg2N2", "film": "Sb2Te", "fit": 1}, "method": "One abrupt interface between two stoichiometric slabs in vacuum, at 0 K, with the film strained to the substrate. Indices are on the axes of each space group's standard setting. Each crystal was relaxed beforehand in r²SCAN+rVV10 in VASP. The learned potential PET-MAD ranked its faces and endings, and with D3 chose the arrangement, and but for magnetic metals and some other magnets set the film's thinning and inner displacements and each slab's far face, which DFT holds as they are. r²SCAN+rVV10 in our DFT code (PAW, 480 eV, dipole correction) relaxed up to 6 Å on each side of the interface, and the same atoms of each slab alone, for up to three pairs of endings. The values are those of the pair with the highest work of separation less the cost of its two cuts, which is the potential's less what the bare slabs gain in DFT. Band edges are those of the unstrained bulk crystals in HSE06, plus any spin–orbit shift from r²SCAN in VASP, lined up by the atoms' potentials in each slab's middle, and followed to the interface along any field there.", "check_against_measurements": {"summary": "The barriers were compared with published measurements on 249 pairs, whatever face was measured and with a pair's two barriers related by its measured gap, and were 0.45 eV off for electrons and 0.53 for holes (root mean square), with the largest misses on wide gaps. Their differences between two substrates under one metal beat predicting none, though for electrons only narrowly without the gaps of over 5 eV, but those between two metals on one substrate didn't: they were 0.44 eV off against 0.38, though 70% of those measured at 0.2 eV or more had the right sign. The works were compared with those of 62 pairs, mostly from liquid drops on ceramics or glass and then raised by 28% (the median by which the solid metals' calculated surface energies exceed their liquids' measured surface tensions), and were 0.76 J/m² too high on average, most of all on nitrides, SiC and diamond, and their differences were worse than predicting none (1.04 against 0.54 J/m²). The dipole is unchecked. Where two metals' barriers were calculated to differ by 0.65 eV or more, the measured difference was typically a third of that, so a ranking of metals is the calculation's, and may not hold in real contacts. The 25 electron barriers that were calculated at 0.6 eV or less, with 1.5 eV or more for holes, were 0.5 eV too low on average. About a fifth of the library was added after this comparison: most of its magnets, ordered alloys and semimetals, every crystal of over 24 atoms, and those with Pr, Nd or a noble gas. Eleven electron barriers with those metals, seven of them Cr's, were then 0.77 eV off, or 0.43 without Cr on BN, which was 2.2 eV too low. Three more were stopped unfinished.", "properties": {"electron barrier": {"bar": "missed, with an error in a change of substrate of 0.63 eV, against a bar of 0.40 and 1.31 for predicting no change", "least_change_taken_as_resolved": "0.65 eV"}, "hole barrier": {"bar": "missed, with an error in a change of substrate of 0.80 eV, against a bar of 0.40 and 1.71 for predicting no change", "least_change_taken_as_resolved": "0.8 eV"}}, "failed": {"a barrier's change between two metals on one substrate": "an error of 0.44 eV, against a bar of 0.40 and 0.38 for predicting no change", "work of separation": "an error in a change of 1.04 J/m², against a bar of 0.45 and 0.54 for predicting no change"}}, "known_limit": "Against measurements of liquid metals on crystals with a gap, this method's works of separation did worse than predicting no change. They are those of ideal, clean faces, and can be many times the measured ones, above all on diamond, SiC and nitrides.", "warnings": ["Nothing tests how far the two crystals would react in time, or whether this interface could be grown. Other faces, endings or oxygen contents can give very different values."], "caution": "Some of these results are doubtful; see the notes after them.", "substrate": {"formula": "SrMg2N2", "space_group": "P-3m1", "lattice_lengths_A": [3.603, 3.603, 6.334], "face": "(0001)", "cells_in_the_ending": 1, "outer_planes_before_relaxing": "Mg, N at 0.6 Å, Sr at 2.3 Å", "on_the_relaxed_bare_face": "each element's outermost atom lies at a depth of 0.0 Å for Mg, 0.6 Å for N and 2.3 Å for Sr", "hse06_gap_eV": 2.95, "r2scan_rvv10_gap_without_spin_orbit_coupling_eV": 2.42, "spin_orbit_coupling_included": true, "bare_ionisation_energy_eV": 3.93, "bare_electron_affinity_eV": 0.99}, "film": {"formula": "Sb2Te", "space_group": "P-3m1", "lattice_lengths_A": [4.316, 4.316, 17.768], "face": "(0001)", "cells_in_the_ending": 1, "outer_planes_before_relaxing": "Sb, Sb at 1.5 Å", "on_the_relaxed_bare_face": "each element's outermost atom lies at a depth of 0.0 Å for Sb and 7.9 Å for Te", "note": "The lattice lengths are the unstrained crystal's, and the bare levels the strained film's.", "bare_work_function_eV": 4.37}, "fit": "9 cells of Sb₂Te(0001) on 13 of SrMg₂N₂(0001), with [1-210] along [7-5-20], in 146.1 Å² and 276 atoms; the film is strained by +0.3% and +0.3% in the plane and −0.3% along its normal", "values": {"electron_barrier_eV": 2.39, "hole_barrier_eV": 0.55, "work_of_separation_J_per_m2": 0.5, "shortest_distance_across_A": 3.0, "interface_dipole_eV": 0.99}, "standard_errors": {"electron_barrier_eV": 0.08, "hole_barrier_eV": 0.08, "interface_dipole_eV": 0.09, "shortest_distance_across_A": 0.02}, "definitions": {"electron_barrier_eV": "The substrate's conduction edge less the Fermi level.", "hole_barrier_eV": "The Fermi level less the substrate's valence edge.", "work_of_separation_J_per_m2": "The energy to part the interface into two relaxed slabs, with the film still strained.", "shortest_distance_across_A": "The shortest distance between an atom of the substrate and one of the film.", "interface_dipole_eV": "How far joining raises the film's levels against the substrate's, from where a common vacuum level puts them.", "standard_errors": "Rough allowances for tied endings, a field in a slab, charge in r²SCAN's bands or a semimetal's gap on the k-mesh. They aren't statistical, and leave out the method's own error."}, "search": ["the learned potential PET-MAD, with D3's dispersion, relaxed 32 placings of 2 pairs of endings, and has a work of separation of 0.72 J/m² for this one", "SrMg₂N₂ ends, before relaxing and in one cell of its face, in Mg, N at 0.6 Å, Sr at 2.3 Å", "Sb₂Te ends, before relaxing and in one cell of its face, in Sb, Sb at 1.5 Å"], "other_endings": ["in the same DFT with Sb₂Te ending in Te, Sb at 1.7 Å, which ranks 0.00 J/m² behind: electron barrier 2.39 eV, hole barrier 0.56 eV, dipole +1.07 eV and work of separation 0.50 J/m², with a bare work function of 4.44 eV for Sb₂Te and Te–Mg nearest across (its joined cell's furthest atom, of Te, moved 0.13 Å; less sure, for charge in r²SCAN's own bands)", "another pair of endings ties with the first, in this ranking or in the potential's alone, so its values could have come first"], "bonding": "shortest distance across 3.00 Å (Sb–Mg, the film's atom first); contacts within 1.17 times their covalent radii and 0.7 Å of both atoms' shortest: Sb–Mg 4.1 per nm² at 3.00–3.15 Å", "structure": {"cell_A": [[-3.603, 12.48, 0.0], [-9.007, -9.36, 0.0], [0.0, 0.0, 50.4]], "symbols": "Mg N Sr N Mg Mg N Sr N Mg Mg N Sr N Mg Mg N Sr N Mg Mg N Sr N Mg Mg N Sr N Mg Mg N Sr N Mg Mg N Sr N Mg Mg N Sr N Mg Mg N Sr N Mg Mg N Sr N Mg Mg N Sr N Mg Mg N Sr N Mg Mg N Sr N Mg Mg N Sr N Mg Mg N Sr N Mg Mg N Sr N Mg Mg N Sr N Mg Mg N Sr N Mg Mg N Sr N Mg Mg N Sr N Mg Mg N Sr N Mg Mg N Sr N Mg Mg N Sr N Mg Mg N Sr N Mg Mg N Sr N Mg Mg N Sr N Mg Mg N Sr N Mg Mg N Sr N Mg Mg N Sr N Mg Mg N Sr N Mg Mg N Sr N Mg Mg N Sr N Mg Mg N Sr N Mg Mg N Sr N Mg Mg N Sr N Mg Mg N Sr N Mg Mg N Sr N Mg Mg N Sr N Mg Te Sb Te Sb Te Sb Sb Sb Sb Te Sb Te Sb Te Sb Sb Sb Sb Te Sb Te Sb Te Sb Sb Sb Sb Te Sb Te Sb Te Sb Sb Sb Sb Te Sb Te Sb Te Sb Sb Sb Sb Te Sb Te Sb Te Sb Sb Sb Sb Te Sb Te Sb Te Sb Sb Sb Sb Te Sb Te Sb Te Sb Sb Sb Sb Te Sb Te Sb Te Sb Sb Sb Sb", "substrate_atoms": 195, "positions_from_the_learned_potential_A": [[-5.4, -5.2, 7.54], [-7.21, -4.16, 8.12], [-7.2, -6.23, 9.89], [-5.4, -5.2, 11.68], [-7.21, -4.16, 12.23], [-5.4, -5.2, 13.88], [-7.21, -4.16, 14.44], [-7.21, -6.24, 16.22], [-5.4, -5.2, 18.0], [-7.21, -4.16, 18.56], [-5.4, -5.2, 20.23], [-7.21, -4.16, 20.75], [-7.2, -6.25, 22.59], [-5.38, -5.22, 24.25], [-7.19, -4.19, 24.95], [-7.21, -2.08, 7.54], [-9.01, -1.04, 8.12], [-9.0, -3.11, 9.89], [-7.2, -2.08, 11.68], [-9.01, -1.04, 12.23], [-7.21, -2.08, 13.88], [-9.01, -1.04, 14.44], [-9.01, -3.12, 16.22], [-7.21, -2.08, 18.0], [-9.01, -1.04, 18.56], [-7.21, -2.08, 20.23], [-9.01, -1.04, 20.76], [-9.0, -3.13, 22.6], [-7.21, -2.11, 24.28], [-9.0, -1.04, 24.97], [-9.01, 1.04, 7.54], [-10.81, 2.08, 8.12], [-10.8, 0.01, 9.89], [-9.0, 1.04, 11.68], [-10.81, 2.08, 12.23], [-9.01, 1.04, 13.88], [-10.81, 2.08, 14.44], [-10.81, 0.0, 16.22], [-9.01, 1.04, 18.0], [-10.81, 2.08, 18.56], [-9.01, 1.04, 20.23], [-10.8, 2.08, 20.76], [-10.8, 0.0, 22.59], [-9.0, 1.04, 24.32], [-10.81, 2.07, 24.97], [-3.6, -2.08, 7.54], [-5.4, -1.04, 8.12], [-5.39, -3.11, 9.89], [-3.6, -2.08, 11.68], [-5.4, -1.04, 12.23], [-3.6, -2.08, 13.88], [-5.4, -1.04, 14.44], [-5.4, -3.12, 16.22], [-3.6, -2.08, 18.0], [-5.4, -1.04, 18.56], [-3.61, -2.08, 20.23], [-5.41, -1.04, 20.75], [-5.41, -3.13, 22.57], [-3.63, -2.09, 24.25], [-5.43, -1.04, 24.94], [-5.4, 1.04, 7.54], [-7.21, 2.08, 8.12], [-7.2, 0.01, 9.89], [-5.4, 1.04, 11.68], [-7.21, 2.08, 12.23], [-5.4, 1.04, 13.88], [-7.21, 2.08, 14.44], [-7.21, 0.0, 16.22], [-5.4, 1.04, 18.0], [-7.21, 2.08, 18.56], [-5.4, 1.04, 20.24], [-7.21, 2.08, 20.76], [-7.21, -0.0, 22.59], [-5.42, 1.03, 24.29], [-7.21, 2.08, 24.97], [-7.21, 4.16, 7.54], [-9.01, 5.2, 8.12], [-9.0, 3.13, 9.89], [-7.2, 4.16, 11.68], [-9.01, 5.2, 12.23], [-7.21, 4.16, 13.88], [-9.01, 5.2, 14.44], [-9.01, 3.12, 16.22], [-7.21, 4.16, 18.0], [-9.01, 5.2, 18.56], [-7.2, 4.16, 20.23], [-9.0, 5.19, 20.75], [-9.0, 3.12, 22.58], [-7.18, 4.16, 24.28], [-8.99, 5.18, 24.94], [-1.8, 1.04, 7.54], [-3.6, 2.08, 8.12], [-3.59, 0.01, 9.89], [-1.8, 1.04, 11.68], [-3.6, 2.08, 12.23], [-1.8, 1.04, 13.88], [-3.6, 2.08, 14.44], [-3.6, 0.0, 16.22], [-1.8, 1.04, 18.0], [-3.6, 2.08, 18.56], [-1.8, 1.04, 20.24], [-3.6, 2.08, 20.75], [-3.61, 0.0, 22.59], [-1.81, 1.03, 24.28], [-3.61, 2.09, 24.97], [-3.6, 4.16, 7.54], [-5.4, 5.2, 8.12], [-5.39, 3.13, 9.89], [-3.6, 4.16, 11.68], [-5.4, 5.2, 12.23], [-3.6, 4.16, 13.88], [-5.4, 5.2, 14.44], [-5.4, 3.12, 16.22], [-3.6, 4.16, 18.0], [-5.4, 5.2, 18.56], [-3.6, 4.16, 20.24], [-5.4, 5.2, 20.75], [-5.4, 3.12, 22.6], [-3.59, 4.17, 24.28], [-5.38, 5.22, 24.95], [-5.4, 7.28, 7.54], [-7.21, 8.32, 8.12], [-7.2, 6.25, 9.89], [-5.4, 7.28, 11.68], [-7.21, 8.32, 12.23], [-5.4, 7.28, 13.88], [-7.21, 8.32, 14.44], [-7.21, 6.24, 16.22], [-5.4, 7.28, 18.0], [-7.21, 8.32, 18.56], [-5.4, 7.28, 20.23], [-7.2, 8.32, 20.75], [-7.19, 6.23, 22.58], [-5.39, 7.3, 24.25], [-7.2, 8.32, 24.91], [-10.81, 4.16, 7.54], [-9.01, -7.28, 8.12], [-12.6, 3.13, 9.89], [-10.81, 4.16, 11.68], [-9.01, -7.28, 12.23], [-10.81, 4.16, 13.88], [-9.01, -7.28, 14.44], [0.0, 0.0, 16.22], [-10.81, 4.16, 18.0], [-9.01, -7.28, 18.56], [-10.81, 4.16, 20.24], [-9.0, -7.28, 20.75], [-0.0, 0.0, 22.61], [-10.79, 4.14, 24.29], [-9.01, -7.3, 24.96], [-9.01, -5.2, 7.54], [-1.8, 5.2, 8.12], [-1.79, 3.13, 9.89], [-9.0, -5.2, 11.68], [-1.8, 5.2, 12.23], [-9.01, -5.2, 13.88], [-1.8, 5.2, 14.44], [-1.8, 3.12, 16.22], [-9.01, -5.2, 18.0], [-1.8, 5.2, 18.56], [-9.01, -5.2, 20.24], [-1.8, 5.2, 20.75], [-1.8, 3.12, 22.6], [-8.99, -5.22, 24.28], [-1.78, 5.2, 24.96], [-10.81, -2.08, 7.54], [-3.6, 8.32, 8.12], [-3.59, 6.25, 9.89], [-10.81, -2.08, 11.68], [-3.6, 8.32, 12.23], [-10.81, -2.08, 13.88], [-3.6, 8.32, 14.44], [-3.6, 6.24, 16.22], [-10.81, -2.08, 18.0], [-3.6, 8.32, 18.56], [-10.81, -2.08, 20.24], [-3.6, 8.32, 20.75], [-3.59, 6.24, 22.59], [-10.8, -2.07, 24.3], [-3.59, 8.34, 24.94], [-3.6, 10.4, 7.54], [-1.8, -1.04, 8.12], [-5.39, 9.37, 9.89], [-3.6, 10.4, 11.68], [-1.8, -1.04, 12.23], [-3.6, 10.4, 13.88], [-1.8, -1.04, 14.44], [-5.4, 9.36, 16.22], [-3.6, 10.4, 18.0], [-1.8, -1.04, 18.56], [-3.6, 10.4, 20.23], [-1.8, -1.04, 20.75], [-5.4, 9.37, 22.57], [-3.61, 10.41, 24.28], [-1.83, -1.04, 24.96], [-1.75, 3.08, 42.86], [-8.36, -5.58, 41.19], [-8.96, -8.01, 39.24], [-1.75, 3.08, 37.32], [-8.36, -5.59, 35.64], [-8.96, -8.01, 33.1], [-1.75, 3.08, 31.6], [-8.35, -5.59, 29.4], [-8.99, -7.99, 27.89], [-5.95, 4.12, 42.86], [-3.55, 4.82, 41.19], [-4.15, 2.39, 39.24], [-5.95, 4.12, 37.32], [-3.55, 4.81, 35.64], [-4.15, 2.39, 33.1], [-5.97, 4.13, 31.59], [-3.54, 4.82, 29.41], [-4.12, 2.41, 27.89], [-10.16, 5.16, 42.86], [-7.75, 5.86, 41.19], [-8.36, 3.43, 39.24], [-10.16, 5.16, 37.32], [-7.76, 5.85, 35.64], [-8.36, 3.43, 33.1], [-10.16, 5.15, 31.59], [-7.76, 5.84, 29.28], [-8.4, 3.42, 27.72], [-2.95, 7.24, 42.86], [-9.56, -1.42, 41.19], [-10.16, -3.85, 39.24], [-2.95, 7.24, 37.32], [-9.56, -1.43, 35.64], [-10.16, -3.85, 33.1], [-2.94, 7.24, 31.59], [-9.53, -1.41, 29.28], [-10.16, -3.89, 27.89], [-7.15, 8.28, 42.86], [-4.75, 8.98, 41.19], [-5.35, 6.55, 39.24], [-7.15, 8.28, 37.32], [-4.75, 8.97, 35.64], [-5.35, 6.55, 33.1], [-7.15, 8.28, 31.58], [-4.73, 8.98, 29.27], [-5.33, 6.48, 27.81], [-7.75, -3.16, 42.86], [-5.35, -2.46, 41.19], [-5.95, -4.89, 39.24], [-7.76, -3.16, 37.32], [-5.35, -2.47, 35.64], [-5.95, -4.89, 33.1], [-7.75, -3.15, 31.59], [-5.36, -2.44, 29.28], [-6.02, -4.88, 27.81], [-4.15, 11.4, 42.86], [-10.76, 2.74, 41.19], [-11.36, 0.31, 39.24], [-4.15, 11.4, 37.32], [-10.76, 2.73, 35.64], [-11.36, 0.31, 33.1], [-4.16, 11.39, 31.59], [-10.76, 2.71, 29.28], [-11.33, 0.26, 27.71], [-4.75, -0.04, 42.86], [-2.35, 0.66, 41.19], [-2.95, -1.77, 39.24], [-4.75, -0.04, 37.32], [-2.35, 0.65, 35.64], [-2.95, -1.77, 33.1], [-4.77, -0.03, 31.59], [-2.35, 0.66, 29.41], [-2.91, -1.72, 27.82], [-8.96, 1.0, 42.86], [-6.55, 1.7, 41.19], [-7.16, -0.73, 39.24], [-8.96, 1.0, 37.32], [-6.55, 1.69, 35.64], [-7.15, -0.73, 33.1], [-8.96, 1.0, 31.59], [-6.57, 1.72, 29.29], [-7.13, -0.68, 27.73]], "relaxed_positions_A": [[-5.4, -5.2, 7.54], [-7.21, -4.16, 8.12], [-7.2, -6.23, 9.89], [-5.4, -5.2, 11.68], [-7.21, -4.16, 12.23], [-5.4, -5.2, 13.88], [-7.21, -4.16, 14.44], [-7.21, -6.24, 16.22], [-5.4, -5.2, 18.0], [-7.21, -4.16, 18.56], [-5.4, -5.2, 20.23], [-7.21, -4.16, 20.78], [-7.2, -6.25, 22.57], [-5.38, -5.22, 24.28], [-7.21, -4.18, 24.93], [-7.21, -2.08, 7.54], [-9.01, -1.04, 8.12], [-9.0, -3.11, 9.89], [-7.2, -2.08, 11.68], [-9.01, -1.04, 12.23], [-7.21, -2.08, 13.88], [-9.01, -1.04, 14.44], [-9.01, -3.12, 16.22], [-7.21, -2.08, 18.0], [-9.01, -1.04, 18.56], [-7.21, -2.08, 20.23], [-9.01, -1.04, 20.78], [-9.01, -3.13, 22.57], [-7.22, -2.1, 24.3], [-9.01, -1.04, 24.95], [-9.01, 1.04, 7.54], [-10.81, 2.08, 8.12], [-10.8, 0.01, 9.89], [-9.0, 1.04, 11.68], [-10.81, 2.08, 12.23], [-9.01, 1.04, 13.88], [-10.81, 2.08, 14.44], [-10.81, 0.0, 16.22], [-9.01, 1.04, 18.0], [-10.81, 2.08, 18.56], [-9.01, 1.04, 20.22], [-10.8, 2.08, 20.78], [-10.81, 0.0, 22.57], [-9.0, 1.04, 24.34], [-10.8, 2.09, 24.95], [-3.6, -2.08, 7.54], [-5.4, -1.04, 8.12], [-5.39, -3.11, 9.89], [-3.6, -2.08, 11.68], [-5.4, -1.04, 12.23], [-3.6, -2.08, 13.88], [-5.4, -1.04, 14.44], [-5.4, -3.12, 16.22], [-3.6, -2.08, 18.0], [-5.4, -1.04, 18.56], [-3.6, -2.08, 20.23], [-5.41, -1.04, 20.78], [-5.41, -3.13, 22.56], [-3.63, -2.09, 24.28], [-5.42, -1.05, 24.93], [-5.4, 1.04, 7.54], [-7.21, 2.08, 8.12], [-7.2, 0.01, 9.89], [-5.4, 1.04, 11.68], [-7.21, 2.08, 12.23], [-5.4, 1.04, 13.88], [-7.21, 2.08, 14.44], [-7.21, 0.0, 16.22], [-5.4, 1.04, 18.0], [-7.21, 2.08, 18.56], [-5.4, 1.04, 20.23], [-7.21, 2.08, 20.78], [-7.21, -0.01, 22.57], [-5.42, 1.03, 24.3], [-7.2, 2.07, 24.95], [-7.21, 4.16, 7.54], [-9.01, 5.2, 8.12], [-9.0, 3.13, 9.89], [-7.2, 4.16, 11.68], [-9.01, 5.2, 12.23], [-7.21, 4.16, 13.88], [-9.01, 5.2, 14.44], [-9.01, 3.12, 16.22], [-7.21, 4.16, 18.0], [-9.01, 5.2, 18.56], [-7.2, 4.16, 20.23], [-9.0, 5.2, 20.78], [-9.0, 3.12, 22.57], [-7.18, 4.16, 24.3], [-8.99, 5.19, 24.93], [-1.8, 1.04, 7.54], [-3.6, 2.08, 8.12], [-3.59, 0.01, 9.89], [-1.8, 1.04, 11.68], [-3.6, 2.08, 12.23], [-1.8, 1.04, 13.88], [-3.6, 2.08, 14.44], [-3.6, 0.0, 16.22], [-1.8, 1.04, 18.0], [-3.6, 2.08, 18.56], [-1.8, 1.04, 20.23], [-3.6, 2.08, 20.78], [-3.61, 0.0, 22.57], [-1.81, 1.04, 24.28], [-3.6, 2.08, 24.94], [-3.6, 4.16, 7.54], [-5.4, 5.2, 8.12], [-5.39, 3.13, 9.89], [-3.6, 4.16, 11.68], [-5.4, 5.2, 12.23], [-3.6, 4.16, 13.88], [-5.4, 5.2, 14.44], [-5.4, 3.12, 16.22], [-3.6, 4.16, 18.0], [-5.4, 5.2, 18.56], [-3.6, 4.16, 20.23], [-5.4, 5.2, 20.78], [-5.39, 3.12, 22.58], [-3.6, 4.17, 24.28], [-5.38, 5.21, 24.93], [-5.4, 7.28, 7.54], [-7.21, 8.32, 8.12], [-7.2, 6.25, 9.89], [-5.4, 7.28, 11.68], [-7.21, 8.32, 12.23], [-5.4, 7.28, 13.88], [-7.21, 8.32, 14.44], [-7.21, 6.24, 16.22], [-5.4, 7.28, 18.0], [-7.21, 8.32, 18.56], [-5.4, 7.28, 20.23], [-7.2, 8.32, 20.78], [-7.19, 6.23, 22.56], [-5.4, 7.3, 24.29], [-7.2, 8.32, 24.9], [-10.81, 4.16, 7.54], [-9.01, -7.28, 8.12], [-12.6, 3.13, 9.89], [-10.81, 4.16, 11.68], [-9.01, -7.28, 12.23], [-10.81, 4.16, 13.88], [-9.01, -7.28, 14.44], [0.0, 0.0, 16.22], [-10.81, 4.16, 18.0], [-9.01, -7.28, 18.56], [-10.81, 4.16, 20.23], [-9.0, -7.28, 20.78], [-0.0, 0.01, 22.58], [-10.79, 4.15, 24.31], [-9.01, -7.29, 24.94], [-9.01, -5.2, 7.54], [-1.8, 5.2, 8.12], [-1.79, 3.13, 9.89], [-9.0, -5.2, 11.68], [-1.8, 5.2, 12.23], [-9.01, -5.2, 13.88], [-1.8, 5.2, 14.44], [-1.8, 3.12, 16.22], [-9.01, -5.2, 18.0], [-1.8, 5.2, 18.56], [-9.01, -5.2, 20.23], [-1.8, 5.2, 20.78], [-1.8, 3.12, 22.58], [-9.0, -5.21, 24.28], [-1.8, 5.2, 24.94], [-10.81, -2.08, 7.54], [-3.6, 8.32, 8.12], [-3.59, 6.25, 9.89], [-10.81, -2.08, 11.68], [-3.6, 8.32, 12.23], [-10.81, -2.08, 13.88], [-3.6, 8.32, 14.44], [-3.6, 6.24, 16.22], [-10.81, -2.08, 18.0], [-3.6, 8.32, 18.56], [-10.81, -2.08, 20.23], [-3.6, 8.32, 20.78], [-3.6, 6.24, 22.57], [-10.81, -2.07, 24.31], [-3.6, 8.34, 24.93], [-3.6, 10.4, 7.54], [-1.8, -1.04, 8.12], [-5.39, 9.37, 9.89], [-3.6, 10.4, 11.68], [-1.8, -1.04, 12.23], [-3.6, 10.4, 13.88], [-1.8, -1.04, 14.44], [-5.4, 9.36, 16.22], [-3.6, 10.4, 18.0], [-1.8, -1.04, 18.56], [-3.6, 10.4, 20.23], [-1.8, -1.04, 20.78], [-5.4, 9.37, 22.56], [-3.61, 10.42, 24.31], [-1.82, -1.03, 24.93], [-1.75, 3.09, 42.9], [-8.35, -5.57, 41.23], [-8.96, -8.0, 39.27], [-1.75, 3.09, 37.36], [-8.36, -5.58, 35.67], [-8.96, -8.0, 33.13], [-1.75, 3.09, 31.61], [-8.36, -5.59, 29.39], [-8.99, -8.0, 27.87], [-5.95, 4.13, 42.9], [-3.55, 4.83, 41.23], [-4.15, 2.4, 39.27], [-5.95, 4.13, 37.36], [-3.55, 4.82, 35.67], [-4.15, 2.4, 33.13], [-5.96, 4.13, 31.61], [-3.55, 4.82, 29.39], [-4.13, 2.41, 27.88], [-10.16, 5.17, 42.9], [-7.75, 5.87, 41.23], [-8.36, 3.44, 39.27], [-10.16, 5.17, 37.36], [-7.75, 5.86, 35.67], [-8.36, 3.44, 33.13], [-10.16, 5.16, 31.61], [-7.78, 5.84, 29.24], [-8.39, 3.42, 27.7], [-2.95, 7.25, 42.9], [-9.56, -1.41, 41.23], [-10.16, -3.84, 39.27], [-2.95, 7.25, 37.36], [-9.56, -1.42, 35.67], [-10.16, -3.84, 33.13], [-2.94, 7.26, 31.61], [-9.54, -1.42, 29.27], [-10.16, -3.89, 27.87], [-7.15, 8.29, 42.9], [-4.75, 8.99, 41.23], [-5.35, 6.56, 39.27], [-7.15, 8.29, 37.36], [-4.75, 8.98, 35.67], [-5.35, 6.56, 33.13], [-7.15, 8.29, 31.61], [-4.73, 8.96, 29.24], [-5.33, 6.49, 27.76], [-7.75, -3.15, 42.9], [-5.35, -2.45, 41.23], [-5.95, -4.88, 39.27], [-7.75, -3.15, 37.36], [-5.35, -2.46, 35.67], [-5.95, -4.88, 33.13], [-7.75, -3.14, 31.61], [-5.36, -2.45, 29.25], [-6.01, -4.88, 27.76], [-4.15, 11.41, 42.9], [-10.76, 2.75, 41.23], [-11.36, 0.32, 39.27], [-4.15, 11.41, 37.36], [-10.76, 2.74, 35.67], [-11.36, 0.32, 33.13], [-4.15, 11.41, 31.61], [-10.77, 2.71, 29.27], [-11.34, 0.28, 27.69], [-4.75, -0.03, 42.9], [-2.35, 0.67, 41.23], [-2.95, -1.76, 39.27], [-4.75, -0.03, 37.36], [-2.35, 0.66, 35.67], [-2.95, -1.76, 33.13], [-4.76, -0.02, 31.61], [-2.36, 0.65, 29.39], [-2.92, -1.73, 27.77], [-8.96, 1.01, 42.9], [-6.55, 1.71, 41.23], [-7.16, -0.72, 39.27], [-8.96, 1.01, 37.36], [-6.55, 1.7, 35.67], [-7.15, -0.72, 33.13], [-8.96, 1.01, 31.62], [-6.58, 1.71, 29.28], [-7.14, -0.7, 27.7]], "largest_force_eV_per_A": 0.016}, "notes_on_the_results": {"warnings": ["Sb₂Te has few states at its Fermi level, which its faces, strain or doping can therefore move, and it's calculated without spin–orbit coupling. On this k-mesh its slab shows a gap of 0.16 eV, within which that level is unsure, and the standard errors allow half of it."]}, "run_times": ["structure search with the learned potential PET-MAD and D3 (276 atoms): 360 s on 16 vCPUs (AMD EPYC).", "r²SCAN+rVV10 potentials and edges of a bulk crystal in our DFT code (5 atoms): 6 s on 16 vCPUs (AMD EPYC).", "HSE06 band edges of a bulk crystal in our DFT code (5 atoms): 9 s on 16 vCPUs (Intel Xeon).", "r²SCAN+rVV10 relaxation of a slab in our DFT code, 5 runs (81 to 276 atoms): 65 to 2,451 s each on 16 vCPUs (Intel Xeon).", "r²SCAN+rVV10 single point of a slab in our DFT code, 2 runs (276 atoms): 835 to 1,037 s each on 60 vCPUs (Intel Xeon).", "r²SCAN+rVV10 single point of a slab in our DFT code, 3 runs (81 to 195 atoms): 150 to 250 s each on 16 vCPUs (Intel Xeon)."]}